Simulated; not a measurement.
{"property": "nucleation of a metal on a surface: a small cluster, flat against heaped", "metal": "Mo", "atoms": 5, "substrate": "bare hexagonal La₂O₃(0001)", "series": ["Mo clusters on bare hexagonal La₂O₃(0001), by the number of atoms", "Clusters of 5 atoms on bare hexagonal La₂O₃(0001), by the metal", "Clusters of 5 Mo atoms, by the substrate"], "slab": "The slab was cut from the bulk crystal, with 2 layers of five planes, of which the lowest is held. Its back is bare and relaxed. Its cell has 90 atoms.", "method": "Plane-wave PAW DFT, with a dipole correction, a 2×2 k-mesh and 0.03 eV of Gaussian smearing, from which the energies are extrapolated to none. r²SCAN+rVV10 (cutoff 570 eV) chose the structures. PBEsol (510 eV) and rev-vdW-DF2 (510 eV) relaxed those again wherever they give a value, with no wider search. All are on r²SCAN+rVV10's lattice. In the DFT code each final energy had a search for lower electronic states with collinear spins, which doesn't try every magnetic order. There is no spin–orbit, zero-point or thermal term, and no vibrations were calculated. The free atom is in each method's lowest state, which needn't be the real atom's.", "search": "The learned potentials PET-MAD-S v1.6.0 and PET-OMat-S v1.0.0 (with D3) and a third one relaxed 486 random, grown and altered starts, and any that split or came within 4.3 Å of its periodic image was dropped. r²SCAN+rVV10 at 450 eV on a 1×1 k-mesh shifted off Γ began to relax 22 of their low structures, and went on with 5, of which 3 had the full settings. A potential also chose some of the relaxations' steps, but every structure here ends on DFT's own forces (at most 0.06 eV/Å, or 0.08 in the other relaxed methods).", "definitions": "A cluster is heaped if an atom sits on top of others, or stands over 1.2 Å above one and clearly further from the slab, so an upright one counts. Any other is called flat, and can be tilted, puckered or even three-dimensional. Either may be a saddle. One under which a bond of the slab has parted counts apart, as reacted. Reactions, alloying and defects weren't searched for. But for their difference, the energies are of the lower of flat and heaped, and a positive binding is a gain.", "known_errors": "This method missed our own marks against measurements. In r²SCAN+rVV10, dimers' binding on metals had a median error of 47% (0.09 eV; always guessing the measured median gives 34%), too strong in 6 of 14, with the right sign in 10 of 11 changes over 0.1 eV. Lone atoms' binding, nearly all on metals, had a median error of 26% (0.53 eV; always guessing the measured median gives 15%), too strong in 21 of 26, with the right sign in 48 of 62 changes over 0.1 eV. Whether the flat cluster of six is the lower gave the observed wetting in 50 of 59 pairs, and wrongly said 'wets' in 9 and 'does not wet' in 0, while guessing that metals alone are wetted gets 50. No nitride, silica or passivated face was among these. A search of twice the effort from another seed, on 25 random pairs of this sort, ended over 0.1 eV lower for 8 of 129 structures and as much higher for 1 (by at most 1.2 eV, or 11% of that one's binding against free atoms). It found 6 forms that the first hadn't, and missed 3. With a denser mesh (and a metal one layer thicker) or a wider sheet, the binding per atom of 12 clusters of four against free atoms moved by at most 0.09 eV (2%). Heaped less flat moved by at most 0.11 eV (10% of its mean size), but for one case whose new search missed the lowest heap, by 2.0 eV.", "doubts": ["Some of these results are doubtful; see the notes after them."], "energies_eV": {"heaped less flat, for the whole cluster (positive if flat is lower)": {"r²SCAN+rVV10": -0.28, "PBEsol": -0.38, "rev-vdW-DF2": -0.45}, "binding per atom, against lone adatoms": {"r²SCAN+rVV10": 2.54, "PBEsol": 3.36, "rev-vdW-DF2": 3.06}, "binding of the last atom, against a lone adatom": {"r²SCAN+rVV10": 3.15, "PBEsol": 3.98, "rev-vdW-DF2": 3.62}, "energy per atom over the bulk metal": {"r²SCAN+rVV10": 2.64, "PBEsol": 2.62, "rev-vdW-DF2": 2.52}, "binding per atom, against free atoms": {"r²SCAN+rVV10": 3.35, "PBEsol": 4.5, "rev-vdW-DF2": 4.24}, "binding against two clusters, of 3 and 2 atoms": {"r²SCAN+rVV10": 3.02, "PBEsol": 3.18, "rev-vdW-DF2": 3.07}}, "agreement_on_the_sign": {"heaped less flat, for the whole cluster (positive if flat is lower)": "all 3 methods agree", "binding per atom, against lone adatoms": "all 3 methods agree"}, "structures_in_r²SCAN+rVV10": {"surface_cell_ang": [[11.79, 0.0], [-5.89, 10.21]], "flat": {"shape": "planar", "raised_atoms": 0, "distances_between_neighbours_ang": [2.13, 2.15, 2.42, 2.5, 2.68, 2.71, 3.08], "each_atom's_nearest_in_the_slab_ang": ["O 2.09", "O 2.09", "O 2.10", "O 2.13", "O 2.11"], "heights_over_the_clean_slab's_highest_atom_but_H_ang": [1.92, 1.85, 1.41, 2.02, 2.01], "largest_move_of_a_slab_atom_but_H_ang": 0.63, "bader_charge_e": 0.58, "atoms'_Hirshfeld_moments_muB": [0.0, -0.7, 0.6, 0.9, -1.1], "moment_of_the_cell_muB": 0.0, "highest_filled_and_lowest_empty_level_on_the_mesh_from_the_vacuum_eV": [-4.08, -3.45], "binding_within_the_cluster_lifted_off_and_frozen_eV": 8.98, "binding_of_that_frozen_cluster_to_the_slab_eV": 7.49, "distance_to_its_periodic_image_ang": 6.5, "atoms_from_its_middle_ang": ["Mo 1.71 0.75 0.08", "Mo 0.17 -1.92 0.01", "Mo -0.63 0.41 -0.43", "Mo -1.95 -1.88 0.18", "Mo 0.70 2.65 0.17"], "nearest_slab_atoms_ang": ["O 2.88 0.51 -1.64", "O 0.98 -2.85 -1.68", "O -1.09 0.61 -2.47", "O 0.87 4.00 -1.44", "O -3.01 -2.80 -1.42", "La 0.97 -0.59 -2.83", "La -3.13 -0.56 -2.48", "La -1.10 2.96 -2.50", "La 2.83 2.83 -2.33", "La -1.08 -3.93 -2.35"]}, "heaped": {"shape": "three-dimensional", "raised_atoms": 2, "distances_between_neighbours_ang": [2.13, 2.29, 2.32, 2.43, 2.5, 2.52, 2.68, 2.83, 2.93], "each_atom's_nearest_in_the_slab_ang": ["O 4.54", "O 2.06", "O 2.05", "O 2.05", "O 4.28"], "heights_over_the_clean_slab's_highest_atom_but_H_ang": [4.37, 2.01, 2.03, 2.02, 4.09], "largest_move_of_a_slab_atom_but_H_ang": 0.33, "bader_charge_e": 0.34, "atoms'_Hirshfeld_moments_muB": [0.5, -0.2, 0.0, 0.0, -0.1], "moment_of_the_cell_muB": 0.0, "highest_filled_and_lowest_empty_level_on_the_mesh_from_the_vacuum_eV": [-3.34, -2.73], "binding_within_the_cluster_lifted_off_and_frozen_eV": 10.57, "binding_of_that_frozen_cluster_to_the_slab_eV": 6.18, "distance_to_its_periodic_image_ang": 9.3, "atoms_from_its_middle_ang": ["Mo 0.57 -0.45 1.46", "Mo 0.23 1.27 -0.89", "Mo 1.50 -0.64 -0.88", "Mo -1.00 -0.71 -0.88", "Mo -1.30 0.53 1.19"], "nearest_slab_atoms_ang": ["O -1.82 -1.24 -2.67", "O 2.37 -1.27 -2.62", "O 0.27 2.34 -2.65", "La 2.26 1.10 -3.50", "La -1.72 1.10 -3.53", "La 0.28 -2.33 -3.51"]}}, "lone_adatom": {"binding_against_the_free_atom_eV": {"r²SCAN+rVV10": 0.81, "PBEsol": 1.14, "rev-vdW-DF2": 1.18}, "in_r²SCAN+rVV10": {"each_atom's_nearest_in_the_slab_ang": ["O 1.95"], "heights_over_the_clean_slab's_highest_atom_but_H_ang": [2.11], "largest_move_of_a_slab_atom_but_H_ang": 0.16, "bader_charge_e": 0.01, "atoms'_Hirshfeld_moments_muB": [3.8], "moment_of_the_cell_muB": 4.0, "highest_filled_and_lowest_empty_level_on_the_mesh_from_the_vacuum_eV": [-3.37, -2.21]}}, "free_atom's_unpaired_electrons": {"r²SCAN+rVV10": 6.0, "PBEsol": 6.0, "rev-vdW-DF2": 6.0, "HSE06+D3(BJ)": 6.0}, "bulk_metal_cohesive_energy_eV": {"r²SCAN+rVV10": 5.99, "PBEsol": 7.12, "rev-vdW-DF2": 6.76}, "clean_slab_in_r²SCAN+rVV10": {"band_edges_from_the_vacuum_on_a_3x3_mesh_through_Gamma_eV": [-5.77, -1.35]}, "other_runs": "Those of the lone adatom, the clean slab and the other references are in this pair's record of two atoms, and each smaller cluster's in its own.", "notes_on_the_results": {"doubts": ["The program questioned the state or energy of the flat cluster of 4 in HSE06+D3(BJ) (dispersion_reference_change), the heaped cluster of 4 in PBEsol (reoriented_spins) and the heaped cluster of 4 in rev-vdW-DF2 (reoriented_spins)."]}, "run_times": ["relaxations with a learned potential, and not DFT, 5 runs (95 atoms): 1 to 23 s each on one shared H100.", "search for a cluster's structures on the learned potential PET-MAD-S v1.6.0 (95 atoms): 446 s on 8 vCPUs (Intel Xeon).", "search for a cluster's structures on the learned potential PET-OMat-S v1.0.0 (95 atoms): 611 s on 8 vCPUs (AMD EPYC).", "r²SCAN+rVV10 points of a first look at a cluster, in the DFT code, 13 runs (95 atoms): 512 to 2,597 s each on 8 vCPUs (AMD EPYC, AMD EPYC 9755, Intel Xeon).", "r²SCAN+rVV10 points of a first look at a cluster (first steps chosen on PET-OMat-S v1.0.0, corrected to them), in the DFT code, 5 runs (95 atoms): 691 to 1,271 s each on 8 vCPUs (AMD EPYC 9755, Intel Xeon).", "r²SCAN+rVV10 points of a first look at a cluster (first steps chosen on PET-MAD-S v1.6.0, corrected to them), in the DFT code, 4 runs (95 atoms): 1,951 to 2,694 s each on 8 vCPUs (AMD EPYC 9755, Intel Xeon).", "r²SCAN+rVV10 points that relax a cluster, in the DFT code, 2 runs (95 atoms): 336 to 411 s each on 8 vCPUs (Intel Xeon).", "r²SCAN+rVV10 points that relax a cluster (first steps chosen on PET-MAD-S v1.6.0, corrected to them), in the DFT code, 3 runs (95 atoms): 511 to 2,979 s each on 8 vCPUs (AMD EPYC 9755, Intel Xeon).", "r²SCAN+rVV10 points that relax a cluster, with the search for lower states (first steps chosen on PET-MAD-S v1.6.0, corrected to them), in the DFT code, 2 runs (95 atoms): 2,791 to 4,014 s each on 16 vCPUs (Intel Xeon, Intel Xeon 6975P-C).", "r²SCAN+rVV10 points that relax a cluster, with the search for lower states, in the DFT code (95 atoms): 1,432 s on 16 vCPUs (AMD EPYC).", "PBEsol points that relax a cluster, with the search for lower states (first steps chosen on PET-MAD-S v1.6.0, corrected to them), in the DFT code, 2 runs (95 atoms): 553 to 1,753 s each on 16 vCPUs (AMD EPYC).", "rev-vdW-DF2 points that relax a cluster, with the search for lower states (first steps chosen on PET-MAD-S v1.6.0, corrected to them), in the DFT code, 2 runs (95 atoms): 853 to 2,022 s each on 16 vCPUs (Intel Xeon, Intel Xeon 6975P-C).", "r²SCAN+rVV10 single points of a cluster lifted off its slab, with the search for lower states, in the DFT code, 2 runs (5 atoms): 188 to 638 s each on 8 vCPUs (AMD EPYC, AMD EPYC 9755)."]}